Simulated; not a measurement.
{"title": "Diffusion of He through TiN, as an interstitial", "series": ["He in conducting nitrides, between the sites", "Light impurities in TiN, between the sites"], "method": "Plane-wave PAW DFT in VASP 6.6.1, in a neutral periodic cell of the ideal crystal, of fixed size, with no spin–orbit coupling. The supercells have no spin, though PBEsol tested the guest's main structures for a moment. The learned potentials PET-MAD-S 1.6 and PET-OMAD-S 1.0 proposed structures and shaped the optimiser's steps, and give none of the values. r²SCAN relaxed them with quicker settings: a coarse 2×2×2 k-mesh, a smearing of 0.2 eV, a cutoff of 400 eV, and softer PAW datasets, some with fewer semicore shells. Those also gave the guest's force constants, by central differences with the host held still. Its final energies are single points at 500 eV, with the recommended or harder datasets, on a 5×5×5 mesh in the coarse mesh's density (Harris's energy), extrapolated from a smearing of 0.1 eV to none. For those each structure was given any symmetry that it had within 0.1 Å, and stretched to those datasets' lattice, which was relaxed at 800 eV. r²SCAN+rVV10, PBEsol and RPBE gave single points at those structures on the coarse mesh, stretched to each one's own lattice (for r²SCAN+rVV10 only to first order, by the pressure), and take r²SCAN's correction for the mesh and its force constants. Each relaxed its own gases and elements.", "search": "Between them the potentials found 5 forms and tried 26 paths. r²SCAN's runs on those that could matter numbered 2 for single points, 1 for relaxations and 1 for searches for saddles. Each new saddle that converged was followed down to its ends. Twenty random cases were searched again, harder and from another seed but with the same potentials. They gave no path that was over 0.02 eV (1%) lower. The guest may push out a host atom that stays near, but the crystal has no other defect. In a real film, grain boundaries are often much faster than the lattice.", "definitions": "A migration barrier is the highest saddle of the lowest path found on which the guest can travel without end in those directions, over its lowest form. Directions are on the conventional cell's three axes. The diffusivity is a lone interstitial's, from harmonic transition-state theory for each hop found, summed over the crystal's network of them. It counts only the guest's own vibrations, and leaves out the host's, tunnelling, recrossing, expansion, melting and changes of phase. The theory fails where a barrier is under a few kT, and an error of 0.1 eV is 0.75 decades at 400 °C. The activation energy and D₀ are those of the tangent to ln D against 1/kT. The permeability is the interstitials' steady flux times a film's thickness, with 1 bar of each named gas on one side and no guest on the other. It assumes a dilute solution, surfaces in equilibrium with the gases, and that no compound of the guest forms, so under a reactive gas it's only a coefficient, to be scaled down to the guest's real activity. A relaxation volume is the defect's swelling of the crystal at a fixed shape: the rise in the cell's pressure times its volume, over the bulk modulus for an even scaling of the perfect crystal. A free crystal's can differ much where the crystal is anisotropic or its atoms shift under pressure, and a small one even in sign. The strain energy is roughly what the even swelling would release, and hasn't been taken off.", "known_errors": "We found no sound measurement for this sort of guest and host, so these values are unchecked. In tests, a still finer mesh moved barriers by up to 0.04 eV (3%) in eight cases, harder datasets at 600 eV by up to 0.01 eV (1%) in six, and a self-consistent density by as much in five. The fine mesh's own correction can be 0.2 eV (about 10%), so the path that the coarse one chose may not be quite the lowest. The cell's size wasn't tested. Relaxation volumes come from the coarse mesh, and were up to 12% off for five interstitials, and probably about 20% for copper's vacancy, though one doubtful test gave 50%. A hop that seemed to lie well under the highest had only one single point, which can miss its top.", "host": {"name": "TiN", "structure": "rock salt", "space_group": "Fm-3m (225)", "r²SCAN lattice constants, Å": [4.239, 4.239, 4.239], "r²SCAN bulk modulus, under a uniform stretch with no relaxation, GPa": 293, "supercell": "128 sites, about 12 Å or more from their images", "formation energy, eV per atom": {"r²SCAN": -1.93, "r²SCAN+rVV10": -2.02, "PBEsol": -1.93, "RPBE": -1.51}, "r²SCAN mean Bader charges, e": {"Ti": 1.81, "N": -1.81}}, "traps": "In r²SCAN, the N vacancy binds this guest by 1.56 eV. In r²SCAN, the Ti vacancy binds this guest by 3.94 eV. With vacancies in equilibrium, r²SCAN has at most about 10^-7 of the guests as interstitials at 400 °C. So a measured diffusivity would be that much lower, unless the guest moves faster with vacancies, which wasn't calculated. Such traps lower the effective diffusivity, but not the steady permeation by interstitials.", "values": {"migration barrier in all three dimensions, eV": {"static": {"r²SCAN": 0.81, "r²SCAN+rVV10": 0.84, "PBEsol": 0.82, "RPBE": 0.7}, "with zero-point energies": {"r²SCAN": 0.78, "r²SCAN+rVV10": 0.81, "PBEsol": 0.79, "RPBE": 0.67}}, "agreement": "r²SCAN, r²SCAN+rVV10, PBEsol and RPBE put the lowest static barrier from 0.70 to 0.84 eV, a spread of 17% of r²SCAN's value.", "diffusivity": {"log₁₀ D, with D in m²/s": {"100 °C": {"r²SCAN": -17.0, "r²SCAN+rVV10": -17.5, "PBEsol": -17.1, "RPBE": -15.6}, "400 °C": {"r²SCAN": -12.2, "r²SCAN+rVV10": -12.4, "PBEsol": -12.2, "RPBE": -11.4}, "800 °C": {"r²SCAN": -9.9, "r²SCAN+rVV10": -10.1, "PBEsol": -10.0, "RPBE": -9.4}}, "activation energy at 400 °C, eV": {"r²SCAN": 0.81, "r²SCAN+rVV10": 0.84, "PBEsol": 0.81, "RPBE": 0.7}, "log₁₀ D₀ at 400 °C, with D₀ in m²/s": {"r²SCAN": -6.1, "r²SCAN+rVV10": -6.1, "PBEsol": -6.1, "RPBE": -6.1}}, "log₁₀ of the permeability, in atoms m⁻¹ s⁻¹": {"under He": {"100 °C": {"r²SCAN": -63.8, "r²SCAN+rVV10": -64.3, "PBEsol": -63.2, "RPBE": -63.1}, "400 °C": {"r²SCAN": -28.1, "r²SCAN+rVV10": -28.4, "PBEsol": -27.8, "RPBE": -27.7}, "800 °C": {"r²SCAN": -11.6, "r²SCAN+rVV10": -11.8, "PBEsol": -11.4, "RPBE": -11.4}}}}, "the lowest form, in r²SCAN": {"form": "The guest lies 1.84 Å from the nearest site, which is one of N.", "guest's nearest atoms' distances, Å": {"N": [1.94, 1.94, 1.94, 1.94], "Ti": [1.96, 1.96, 1.96, 1.96]}, "guest's Bader charge, e": -0.11, "guest's Bader volume, Å³": 3.1, "quanta of the guest's vibrations, meV": [99, 99, 99], "relaxation volume, Å³": 6.4, "strain energy of the fixed cell, eV": 0.03, "atoms around the guest (x y z from it, Å)": "N -1.12 -1.12 -1.12; N -1.12 1.12 1.12; N 1.12 -1.12 1.12; N 1.12 1.12 -1.12; Ti -1.13 -1.13 1.13; Ti -1.13 1.13 -1.13; Ti 1.13 -1.13 -1.13; Ti 1.13 1.13 1.13"}, "the highest saddle for travel in all three dimensions, in r²SCAN": {"on a hop in which": "the guest moves 2.12 Å", "form": "The guest lies 1.5 Å from the nearest site, which is one of N.", "guest's nearest atoms' distances, Å": {"Ti": [1.76, 1.76], "N": [1.8, 1.8]}, "guest's Bader charge, e": -0.09, "guest's Bader volume, Å³": 3.3, "quanta of the guest's vibrations across the path, meV": [101, 140], "relaxation volume, Å³": 8.5, "strain energy of the fixed cell, eV": 0.05, "atoms around the guest (x y z from it, Å)": "Ti -1.24 1.24 0.00; Ti 1.24 -1.24 0.00; N -1.27 -1.27 0.00; N 1.27 1.27 0.00; N -1.05 1.05 2.08; N 1.05 -1.05 2.08; N 1.05 -1.05 -2.08; N -1.05 1.05 -2.08; Ti -1.09 -1.09 2.10; Ti -1.09 -1.09 -2.10; Ti 1.09 1.09 2.10; Ti 1.09 1.09 -2.10; N 1.06 -3.22 0.00; N -3.22 1.06 0.00; N 3.22 -1.06 0.00; N -1.06 3.22 0.00; Ti -3.25 -1.11 0.00; Ti -1.11 -3.25 0.00; Ti 1.11 3.25 0.00; Ti 3.25 1.11 0.00"}, "path": {"about": "These hops can be repeated without end, with any steps between forms that differ by under 0.35 Å, which are taken to have no barrier and aren't listed. Energies here are r²SCAN's with the quicker settings, which can be 0.1 eV or more off, over form A, which is the lowest. A form with no energy wasn't fully relaxed in DFT, and its shape may be a learned potential's.", "forms": {"A": {"energy, eV": 0.0, "form": "The guest lies 1.84 Å from the nearest site, which is one of N.", "guest's nearest atoms' distances, Å": {"N": [1.94, 1.94, 1.94, 1.94], "Ti": [1.96, 1.96, 1.96, 1.96]}}}, "hops": [{"from": "A", "to": "A", "in which": "the guest moves 2.12 Å", "top, eV": 0.76}]}, "run_times": ["a perfect crystal, relaxed in r²SCAN in VASP, 3 runs (2 atoms): 111 to 251 s each on 32 vCPUs (AMD EPYC).", "a perfect crystal, relaxed in PBEsol in VASP, 2 runs (2 atoms): 52 to 151 s each on 32 vCPUs (AMD EPYC).", "a perfect crystal, relaxed in RPBE in VASP, 2 runs (2 atoms): 71 to 138 s each on 32 vCPUs (AMD EPYC).", "a perfect crystal, relaxed in r²SCAN+rVV10 in VASP, 2 runs (2 atoms): 106 to 262 s each on 32 vCPUs (AMD EPYC).", "a reference gas, relaxed in r²SCAN in VASP, with its vibrations, 2 runs (1 to 2 atoms): 48 to 351 s each on 16 vCPUs (AMD EPYC).", "a reference gas, relaxed in PBEsol in VASP, with its vibrations, 2 runs (1 to 2 atoms): 33 to 131 s each on 16 vCPUs (AMD EPYC).", "a reference gas, relaxed in RPBE in VASP, with its vibrations, 2 runs (1 to 2 atoms): 43 to 185 s each on 16 vCPUs (AMD EPYC).", "a reference gas, relaxed in r²SCAN+rVV10 in VASP, with its vibrations, 2 runs (1 to 2 atoms): 65 to 1,448 s each on 16 vCPUs (AMD EPYC).", "single points in r²SCAN and r²SCAN+rVV10 in VASP, with Bader charges by critic2, and r²SCAN's levels on the fine mesh, 3 runs (128 to 129 atoms): 3,859 to 3,958 s each on 32 vCPUs (AMD EPYC).", "a PBEsol single point in VASP, on the coarse mesh, 3 runs (128 to 129 atoms): 926 to 1,103 s each on 16 vCPUs (AMD EPYC, Intel Xeon).", "a RPBE single point in VASP, on the coarse mesh, 3 runs (128 to 129 atoms): 1,237 to 1,435 s each on 16 vCPUs (AMD EPYC).", "a search for forms and paths with the learned potential PET-MAD-S 1.6, which only proposes structures (129 atoms): 417 s on 8 vCPUs (AMD EPYC).", "a search for forms and paths with the learned potential PET-OMAD-S 1.0, which only proposes structures (129 atoms): 301 s on 8 vCPUs (AMD EPYC).", "the choice of the next runs, with any further paths from the learned potential PET-MAD-S 1.6, 3 runs: 2 to 3 s each on 4 vCPUs (AMD EPYC, Intel Xeon).", "a r²SCAN single point in VASP, to screen a proposed structure, 2 runs (129 atoms): 791 to 794 s each on 16 vCPUs (AMD EPYC, Intel Xeon).", "a r²SCAN relaxation in VASP, with the guest's force constants (129 atoms): 1,941 s on 32 vCPUs (AMD EPYC).", "a r²SCAN search for a saddle in VASP, with the guest's force constants and a descent to its ends (129 atoms): 3,274 s on 32 vCPUs (AMD EPYC).", "PBEsol single points in VASP, with and without spin, 2 runs (129 atoms): 2,154 to 2,508 s each on 16 vCPUs (AMD EPYC, Intel Xeon)."]}